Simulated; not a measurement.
{"series": "Thermal ALD on NiSi(111) with Si3H8", "what_changes": "the metal's precursor", "about": "These values are gathered from the members' own records, and the series may have further members that aren't given here. A pair of members is compared in the methods that have both. The methods disagree on it if two put it in opposite orders, each by more than any stated margin, and it's otherwise too close to tell if one is within that margin. Signs are counted likewise. A percentage is null where the mean size is within the margin. Agreement between methods doesn't show that they're right.", "quantities": [{"quantity": "the lowest temperature at which the film grows, limited or not, in K", "methods_and_checks": ["Our own mean-field simulations of thermal ALD on one face of the film, every 25 °C from 50 to 650 °C, with rate constants from plane-wave DFT: rev-vdW-DF2's structures and vibrations, and each functional's single points. Doses are 10 Pa of the precursor for 2 s and 100 Pa of each co-reactant for 10 s. optB88-vdW is close kin to rev-vdW-DF2, and RPBE has no dispersion, which can give a molecule a false barrier to landing. The model has only the film's own surface and buries free carbon only where a quantity says so, so it can miss the decomposition that ends a real window. It assumes that by-products never return, so that an uphill cycle can run, that a dose of Si or B limits itself, and that just one layer of a compound film can react in a cycle, and mixes freely. It also assumes that H and a co-reactant's own species don't crowd the precursor's, though in DFT's layers they do. Many windows rest on that, so a note gives rev-vdW-DF2's value with shared crowding where it differs. Each cycle has its own list of steps, whose choice can change a carbon-bearing precursor's growth hundreds of times, and decide whether there is any. A full layer can jam, since a step's products need their whole size in it, which can give a false lack of growth. Growth can be very sensitive to those sizes: making one residue 7% smaller cut one cycle's a hundredfold, and giving fragments that differ only in H their own sizes, in place of one, moved some onsets by over 200 K, in several functionals alike. Growth counts as the film's where it's near its composition, the precursor doesn't go on depositing with its residues, and no one foreign solid stays favoured, with over one atom a nm² of its foreign elements on the face, through all the doses (in unlimited growth, the precursor's) of the last cycle, or of most of the last ones where they swing. One usually is after some dose, so a real film may be impure. Growth doesn't count as self-limited where a longer dose of the precursor, or of a co-reactant with Al or Zn, was found to raise the deposit steeply, to several layers. All four functionals put every checked deposition from a halide, a carbonyl or RuO4 too far uphill, by about half of its enthalpy's mean size, so a lack of growth, or etching, may be false even where they agree. This model missed our pass mark against published processes (70% of each outcome right, and temperatures within 50 K, better than guessing their median and 75% in order). So did an earlier version, whose cases guided its changes. It ran at its own doses, on flat faces, and is fitted to no case, but wasn't built blind to any. Growth counted, self-limited or not, at any temperature that the paper tried, unless one foreign solid stayed favoured. The figures are rev-vdW-DF2's. Its new cases are too few for a pass. Of 6 processes that grew the metal, it grew it in 3, but all of those are just old cases with one more dose. In 6 that grew an oxide or a nitride, it grew no metal, but nothing else either. For 7 precursors, its temperatures of decomposition were a mean 219 K from the published ones (42% of the absolute temperature; +162 K with its sign), or 120 K (23%; +40 K) if their carbon can become graphite, against 85 K for guessing their median. Many of the published ones are only upper bounds, and one is disputed. On the old cases, which are no test of the changes, it grew the metal in 19 of the 24 that did (RPBE in 4, and rev-vdW-DF2 in 2 if every adsorbate crowds every other), and wrongly in 3 of the 11 that didn't. It was off by 78 K (16%; +58 K) in 18 lowest reported temperatures of growth, against 47 K for guessing, and by 267 K (50%; +255 K) in 8 of decomposition, or 126 K (24%; +37 K) with graphite, against 86 K. Temperatures outside 50 to 650 °C count as those ends, and without graphite 9 of the 15 precursors didn't decompose below 650 °C. Most of the processes that grew the metal burn the ligands of Ru, Rh or Ir, and none confirms the model's growth from a chloride, or of a silicide or an aluminide. The model also missed our pass mark on published processes for Co, Cu, Ni, Pt, W and four nitrides, with no silicide or aluminide among them. They were listed beforehand, but the model was then changed after runs on closely related cycles, and a few weren't calculated. In rev-vdW-DF2 it grew the metal in 13 of 15 that did (7 if every adsorbate crowds every other, and 4 in RPBE), though two of those were only a Cu precursor's own decomposition. The count stayed at 13 until more of nitrogen's steps were added, which made it 14, but that came after these results had been seen, so the gain is no test. It grew the metal in just 2 of 12 more that had been set aside as poorer tests. It grew a conducting nitride in 2 of 10 that did, and only from 450 °C. Of 28 that gave an oxide, another nitride or nothing, it wrongly grew the conductor in 11 (4 with that crowding), and nothing in 14. With O₂ or O₃ as the only co-reactant, all 12 processes of Co, Cu, Ni and W really gave oxides, but it gave the metal in 7. It was off by a mean 122 K (23% of the absolute temperature; +89 K with its sign) in 11 lowest reported temperatures of growth, most of all on the nitrides, against 79 K for guessing their median. In 11 temperatures of decomposition, many only bounds and none on Cu or Ni, it was off by 264 K (51%; +264 K), or 135 K (26%; +84 K) with graphite, against 66 K. Those figures count as 650 °C the 2 that didn't grow below that, and the 7 that didn't decompose (1 with graphite)."], "members": [{"member": "Ni(CH2CHCH2)2", "note": "None up to 923 K in rev-vdW-DF2, r²SCAN+rVV10, optB88-vdW and RPBE. The cycles already deposit from 498 K in rev-vdW-DF2 (solid C), 498 K in r²SCAN+rVV10 (solid C) and 723 K in RPBE (solid C), and only the favouring of that solid keeps this from counting. How much of it would form wasn't calculated. Any metal from the precursor by itself grows at this compound face's rates, though it would soon cover the face, so such growth may be false. The precursor's carbon has no sink in the model's main runs, so any that stays shuts the face, and limits the growth by assumption. A lack of deposition by the precursor alone, or a window's upper end, is therefore no sign that it's stable. In the other limit, if its carbon can also become graphite with no barrier, which may be too easy, the precursor alone first goes on depositing at 325 °C in rev-vdW-DF2. Only bare C atoms and chains become graphite, so any other fragments can jam the face, and delay that by over 100 K. Growth counts as self-limited at 350 to 375 °C in rev-vdW-DF2; 350 °C in r²SCAN+rVV10, but may not be saturated, since at up to 100 K less the deposit rises steeply with a longer dose. In rev-vdW-DF2 at 375 to 400 °C a dose converts or removes nearly all of the main solid in the one layer within reach, so with a deeper reach it might go on."}, {"member": "Ni(CH2CHCH2)Cp", "note": "None up to 923 K in rev-vdW-DF2, r²SCAN+rVV10, optB88-vdW and RPBE. The precursor's carbon has no sink in the model's main runs, so any that stays shuts the face, and limits the growth by assumption. A lack of deposition by the precursor alone, or a window's upper end, is therefore no sign that it's stable. In the other limit, if its carbon can also become graphite with no barrier, which may be too easy, the precursor alone still stops up to 650 °C in rev-vdW-DF2. Other residues, or fragments that don't reach bare C, can still shut the face, so that is no sign of stability either."}, {"member": "Ni(CO)4", "note": "None up to 923 K in rev-vdW-DF2, r²SCAN+rVV10, optB88-vdW and RPBE. Any metal from the precursor by itself grows at this compound face's rates, though it would soon cover the face, so such growth may be false. The precursor's carbon has no sink in the model's main runs, so any that stays shuts the face, and limits the growth by assumption. A lack of deposition by the precursor alone, or a window's upper end, is therefore no sign that it's stable. In the other limit, if its carbon can also become graphite with no barrier, which may be too easy, the precursor alone first goes on depositing at 250 °C in rev-vdW-DF2. Only bare C atoms and chains become graphite, so any other fragments can jam the face, and delay that by over 100 K. Growth counts as self-limited at 250 °C in rev-vdW-DF2, but may not be saturated, since at up to 100 K less the deposit rises steeply with a longer dose. In rev-vdW-DF2 at 275 to 400 °C a dose converts or removes nearly all of the main solid in the one layer within reach, so with a deeper reach it might go on."}, {"member": "Ni(EtCp)2", "note": "None up to 923 K in rev-vdW-DF2, r²SCAN+rVV10, optB88-vdW and RPBE. Any metal from the precursor by itself grows at this compound face's rates, though it would soon cover the face, so such growth may be false. The precursor's carbon has no sink in the model's main runs, so any that stays shuts the face, and limits the growth by assumption. A lack of deposition by the precursor alone, or a window's upper end, is therefore no sign that it's stable. In the other limit, if its carbon can also become graphite with no barrier, which may be too easy, the precursor alone first goes on depositing at 325 °C in rev-vdW-DF2. Only bare C atoms and chains become graphite, so any other fragments can jam the face, and delay that by over 100 K. Growth counts as self-limited at 200 to 275 °C in rev-vdW-DF2, but may not be saturated, since at up to 100 K less the deposit rises steeply with a longer dose."}, {"member": "Ni(Me-amd)2", "note": "None up to 923 K in rev-vdW-DF2, r²SCAN+rVV10, optB88-vdW and RPBE. The cycles already deposit from 448 K in optB88-vdW (solid C), and only the favouring of that solid keeps this from counting. How much of it would form wasn't calculated. Any metal from the precursor by itself grows at this compound face's rates, though it would soon cover the face, so such growth may be false. As the precursor lands, a ligand already lets go of much of its hold on the metal, so its binding includes that, and its first barriers aren't those of the whole molecule. Whether a search finds such a form is partly chance, and can make similar precursors' binding differ by over 2 eV. The precursor's carbon has no sink in the model's main runs, so any that stays shuts the face, and limits the growth by assumption. A lack of deposition by the precursor alone, or a window's upper end, is therefore no sign that it's stable. Only bare C atoms and chains become graphite, so any other fragments can jam the face, and delay that by over 100 K. Such swings need the model's uniform layer, and may not be real. In rev-vdW-DF2 at 350 to 400 °C a dose converts or removes nearly all of the main solid in the one layer within reach, so with a deeper reach it might go on. Near or below the simulated amounts of N*, DFT's layers rebuild the face or react, so their saturation is unsure, and a real face may go on reacting."}, {"member": "Ni(PF3)4", "note": "None up to 923 K in rev-vdW-DF2, r²SCAN+rVV10, optB88-vdW and RPBE."}, {"member": "Ni(acac)2", "note": "None up to 923 K in rev-vdW-DF2, r²SCAN+rVV10, optB88-vdW and RPBE. Any metal from the precursor by itself grows at this compound face's rates, though it would soon cover the face, so such growth may be false. The precursor's carbon has no sink in the model's main runs, so any that stays shuts the face, and limits the growth by assumption. A lack of deposition by the precursor alone, or a window's upper end, is therefore no sign that it's stable. In the other limit, if its carbon can also become graphite with no barrier, which may be too easy, the precursor alone still stops up to 650 °C in rev-vdW-DF2. Other residues, or fragments that don't reach bare C, can still shut the face, so that is no sign of stability either. Near or below the simulated amounts of O*, DFT's layers rebuild the face or react, so their saturation is unsure, and a real face may go on reacting."}, {"member": "Ni(dmap)2", "note": "None up to 923 K in rev-vdW-DF2, r²SCAN+rVV10, optB88-vdW and RPBE. As the precursor lands, a ligand already lets go of much of its hold on the metal, so its binding includes that, and its first barriers aren't those of the whole molecule. Whether a search finds such a form is partly chance, and can make similar precursors' binding differ by over 2 eV. The precursor's carbon has no sink in the model's main runs, so any that stays shuts the face, and limits the growth by assumption. A lack of deposition by the precursor alone, or a window's upper end, is therefore no sign that it's stable. In the other limit, if its carbon can also become graphite with no barrier, which may be too easy, the precursor alone still stops up to 650 °C in rev-vdW-DF2. Other residues, or fragments that don't reach bare C, can still shut the face, so that is no sign of stability either. Near or below the simulated amounts of O*, DFT's layers rebuild the face or react, so their saturation is unsure, and a real face may go on reacting."}, {"member": "Ni(iPr-amd)2", "note": "None up to 923 K in rev-vdW-DF2, r²SCAN+rVV10, optB88-vdW and RPBE. Any metal from the precursor by itself grows at this compound face's rates, though it would soon cover the face, so such growth may be false. At 550 to 600 °C in optB88-vdW the deposit rises in step with the precursor's dose, though the precursor alone deposits almost nothing. That run has only the shared steps, and may crowd the precursor's own O, N or Si differently, so either result may be false. As the precursor lands, a ligand already lets go of much of its hold on the metal, so its binding includes that, and its first barriers aren't those of the whole molecule. Whether a search finds such a form is partly chance, and can make similar precursors' binding differ by over 2 eV. The precursor's carbon has no sink in the model's main runs, so any that stays shuts the face, and limits the growth by assumption. A lack of deposition by the precursor alone, or a window's upper end, is therefore no sign that it's stable. In the other limit, if its carbon can also become graphite with no barrier, which may be too easy, the precursor alone first goes on depositing at 375 °C in rev-vdW-DF2. Only bare C atoms and chains become graphite, so any other fragments can jam the face, and delay that by over 100 K. Growth counts as self-limited at 525 °C in optB88-vdW, though it's unlimited at a lower temperature. Only thresholds tell the two apart, so it may still rise in step with the dose."}, {"member": "Ni(iPr-dad)2", "note": "None up to 923 K in rev-vdW-DF2, r²SCAN+rVV10, optB88-vdW and RPBE. Any metal from the precursor by itself grows at this compound face's rates, though it would soon cover the face, so such growth may be false. The precursor's carbon has no sink in the model's main runs, so any that stays shuts the face, and limits the growth by assumption. A lack of deposition by the precursor alone, or a window's upper end, is therefore no sign that it's stable. In the other limit, if its carbon can also become graphite with no barrier, which may be too easy, the precursor alone first goes on depositing at 375 °C in rev-vdW-DF2. Only bare C atoms and chains become graphite, so any other fragments can jam the face, and delay that by over 100 K. Growth counts as self-limited at 625 to 650 °C in rev-vdW-DF2, though it's unlimited at a lower temperature. Only thresholds tell the two apart, so it may still rise in step with the dose."}, {"member": "Ni(tmeda)Cl2", "note": "With shared crowding, none. At 275 and 500 to 650 °C in RPBE the deposit's ratio of Si to Ni is over an eighth off 1, so some or all of it is another silicide or the metal, though it counts as NiSi. Any metal from the precursor by itself grows at this compound face's rates, though it would soon cover the face, so such growth may be false. The precursor's carbon has no sink in the model's main runs, so any that stays shuts the face, and limits the growth by assumption. A lack of deposition by the precursor alone, or a window's upper end, is therefore no sign that it's stable. In the other limit, if its carbon can also become graphite with no barrier, which may be too easy, the precursor alone first goes on depositing at 650 °C in rev-vdW-DF2. Only bare C atoms and chains become graphite, so any other fragments can jam the face, and delay that by over 100 K. Each functional takes free Ni(tmeda)Cl2 at its own lowest spin, with 0 unpaired electrons in rev-vdW-DF2, but 2 in r²SCAN+rVV10 and 2 in RPBE. On the face they all began from rev-vdW-DF2's spin, so one that favours another may bind it too weakly, by up to several tenths of an eV.", "rev-vdW-DF2": 398.0, "r²SCAN+rVV10": 448.0, "optB88-vdW": 423.0, "RPBE": 548.0}, {"member": "NiCl2", "note": "None up to 923 K in optB88-vdW. With shared crowding, none. For this halide the functionals may err downhill. rev-vdW-DF2's enthalpy of NiCl2(g) → Ni(s) + Cl2(g) at 25 °C is 0.29 eV, 63% under CCSD(T)'s 0.78 (which uses the metal's measured sublimation), and optB88-vdW's is near it. So their growth, above all by the precursor alone, may be false or begin too cold. Any metal from the precursor by itself grows at this compound face's rates, though it would soon cover the face, so such growth may be false. In rev-vdW-DF2 NiCl2's dose is over 10,000 times its vapour pressure at 50 to 275 °C, so it would probably just condense there. The model doesn't let it, so any growth there may be false. In rev-vdW-DF2 at 175 to 400 °C a dose converts or removes nearly all of the main solid in the one layer within reach, so with a deeper reach it might go on.", "rev-vdW-DF2": 423.0, "r²SCAN+rVV10": 473.0, "RPBE": 648.0}, {"member": "NiCp(NO)", "note": "None up to 923 K in rev-vdW-DF2, r²SCAN+rVV10, optB88-vdW and RPBE. With shared crowding, 873 K. The precursor's carbon has no sink in the model's main runs, so any that stays shuts the face, and limits the growth by assumption. A lack of deposition by the precursor alone, or a window's upper end, is therefore no sign that it's stable. In the other limit, if its carbon can also become graphite with no barrier, which may be too easy, the precursor alone still stops up to 650 °C in rev-vdW-DF2. Other residues, or fragments that don't reach bare C, can still shut the face, so that is no sign of stability either. Near or below the simulated amounts of N* and O*, DFT's layers rebuild the face or react, so their saturation is unsure, and a real face may go on reacting."}, {"member": "NiCp2", "note": "None up to 923 K in rev-vdW-DF2, r²SCAN+rVV10, optB88-vdW and RPBE. The precursor's carbon has no sink in the model's main runs, so any that stays shuts the face, and limits the growth by assumption. A lack of deposition by the precursor alone, or a window's upper end, is therefore no sign that it's stable. In the other limit, if its carbon can also become graphite with no barrier, which may be too easy, the precursor alone first goes on depositing at 525 °C in rev-vdW-DF2. Only bare C atoms and chains become graphite, so any other fragments can jam the face, and delay that by over 100 K."}], "agreement": {"all methods but RPBE": {"on_each_member's_sign": {"agree": 2, "disagree": 0}, "on_each_pair's_order": {"agree": 0, "disagree": 0, "too_close_to_tell": 1}}, "all methods": {"on_each_member's_sign": {"agree": 2, "disagree": 0}, "on_each_pair's_order": {"agree": 0, "disagree": 0, "too_close_to_tell": 1}}, "r²SCAN+rVV10 against rev-vdW-DF2": {"on_each_member's_sign": {"agree": 2, "disagree": 0}, "on_each_pair's_order": {"agree": 0, "disagree": 0, "too_close_to_tell": 1}, "mean_difference": 50.0, "mean_absolute_difference_as_percent_of_the_mean_size": 12.2, "mean_absolute_difference_in_changes_between_members_as_percent_of_their_mean_size": null}, "RPBE against rev-vdW-DF2": {"on_each_member's_sign": {"agree": 2, "disagree": 0}, "on_each_pair's_order": {"agree": 0, "disagree": 0, "too_close_to_tell": 1}, "mean_difference": 188.0, "mean_absolute_difference_as_percent_of_the_mean_size": 45.7, "mean_absolute_difference_in_changes_between_members_as_percent_of_their_mean_size": null}}}, {"quantity": "the lowest temperature at which the precursor by itself goes on depositing its metal, or a carbide, nitride, oxide or phosphide of it, in K", "methods_and_checks": ["Our own mean-field simulations of thermal ALD on one face of the film, every 25 °C from 50 to 650 °C, with rate constants from plane-wave DFT: rev-vdW-DF2's structures and vibrations, and each functional's single points. Doses are 10 Pa of the precursor for 2 s and 100 Pa of each co-reactant for 10 s. optB88-vdW is close kin to rev-vdW-DF2, and RPBE has no dispersion, which can give a molecule a false barrier to landing. The model has only the film's own surface and buries free carbon only where a quantity says so, so it can miss the decomposition that ends a real window. It assumes that by-products never return, so that an uphill cycle can run, that a dose of Si or B limits itself, and that just one layer of a compound film can react in a cycle, and mixes freely. It also assumes that H and a co-reactant's own species don't crowd the precursor's, though in DFT's layers they do. Many windows rest on that, so a note gives rev-vdW-DF2's value with shared crowding where it differs. Each cycle has its own list of steps, whose choice can change a carbon-bearing precursor's growth hundreds of times, and decide whether there is any. A full layer can jam, since a step's products need their whole size in it, which can give a false lack of growth. Growth can be very sensitive to those sizes: making one residue 7% smaller cut one cycle's a hundredfold, and giving fragments that differ only in H their own sizes, in place of one, moved some onsets by over 200 K, in several functionals alike. Growth counts as the film's where it's near its composition, the precursor doesn't go on depositing with its residues, and no one foreign solid stays favoured, with over one atom a nm² of its foreign elements on the face, through all the doses (in unlimited growth, the precursor's) of the last cycle, or of most of the last ones where they swing. One usually is after some dose, so a real film may be impure. Growth doesn't count as self-limited where a longer dose of the precursor, or of a co-reactant with Al or Zn, was found to raise the deposit steeply, to several layers. All four functionals put every checked deposition from a halide, a carbonyl or RuO4 too far uphill, by about half of its enthalpy's mean size, so a lack of growth, or etching, may be false even where they agree. This model missed our pass mark against published processes (70% of each outcome right, and temperatures within 50 K, better than guessing their median and 75% in order). So did an earlier version, whose cases guided its changes. It ran at its own doses, on flat faces, and is fitted to no case, but wasn't built blind to any. Growth counted, self-limited or not, at any temperature that the paper tried, unless one foreign solid stayed favoured. The figures are rev-vdW-DF2's. Its new cases are too few for a pass. Of 6 processes that grew the metal, it grew it in 3, but all of those are just old cases with one more dose. In 6 that grew an oxide or a nitride, it grew no metal, but nothing else either. For 7 precursors, its temperatures of decomposition were a mean 219 K from the published ones (42% of the absolute temperature; +162 K with its sign), or 120 K (23%; +40 K) if their carbon can become graphite, against 85 K for guessing their median. Many of the published ones are only upper bounds, and one is disputed. On the old cases, which are no test of the changes, it grew the metal in 19 of the 24 that did (RPBE in 4, and rev-vdW-DF2 in 2 if every adsorbate crowds every other), and wrongly in 3 of the 11 that didn't. It was off by 78 K (16%; +58 K) in 18 lowest reported temperatures of growth, against 47 K for guessing, and by 267 K (50%; +255 K) in 8 of decomposition, or 126 K (24%; +37 K) with graphite, against 86 K. Temperatures outside 50 to 650 °C count as those ends, and without graphite 9 of the 15 precursors didn't decompose below 650 °C. Most of the processes that grew the metal burn the ligands of Ru, Rh or Ir, and none confirms the model's growth from a chloride, or of a silicide or an aluminide. The model also missed our pass mark on published processes for Co, Cu, Ni, Pt, W and four nitrides, with no silicide or aluminide among them. They were listed beforehand, but the model was then changed after runs on closely related cycles, and a few weren't calculated. In rev-vdW-DF2 it grew the metal in 13 of 15 that did (7 if every adsorbate crowds every other, and 4 in RPBE), though two of those were only a Cu precursor's own decomposition. The count stayed at 13 until more of nitrogen's steps were added, which made it 14, but that came after these results had been seen, so the gain is no test. It grew the metal in just 2 of 12 more that had been set aside as poorer tests. It grew a conducting nitride in 2 of 10 that did, and only from 450 °C. Of 28 that gave an oxide, another nitride or nothing, it wrongly grew the conductor in 11 (4 with that crowding), and nothing in 14. With O₂ or O₃ as the only co-reactant, all 12 processes of Co, Cu, Ni and W really gave oxides, but it gave the metal in 7. It was off by a mean 122 K (23% of the absolute temperature; +89 K with its sign) in 11 lowest reported temperatures of growth, most of all on the nitrides, against 79 K for guessing their median. In 11 temperatures of decomposition, many only bounds and none on Cu or Ni, it was off by 264 K (51%; +264 K), or 135 K (26%; +84 K) with graphite, against 66 K. Those figures count as 650 °C the 2 that didn't grow below that, and the 7 that didn't decompose (1 with graphite)."], "members": [{"member": "Ni(CH2CHCH2)2", "note": "With shared crowding, 673 K. Any metal from the precursor by itself grows at this compound face's rates, though it would soon cover the face, so such growth may be false. The precursor's carbon has no sink in the model's main runs, so any that stays shuts the face, and limits the growth by assumption. A lack of deposition by the precursor alone, or a window's upper end, is therefore no sign that it's stable. In the other limit, if its carbon can also become graphite with no barrier, which may be too easy, the precursor alone first goes on depositing at 325 °C in rev-vdW-DF2. Only bare C atoms and chains become graphite, so any other fragments can jam the face, and delay that by over 100 K.", "rev-vdW-DF2": 573.0, "RPBE": 648.0}, {"member": "Ni(CH2CHCH2)Cp", "note": "No temperature can be given in rev-vdW-DF2, r²SCAN+rVV10, optB88-vdW and RPBE. The precursor's carbon has no sink in the model's main runs, so any that stays shuts the face, and limits the growth by assumption. A lack of deposition by the precursor alone, or a window's upper end, is therefore no sign that it's stable. In the other limit, if its carbon can also become graphite with no barrier, which may be too easy, the precursor alone still stops up to 650 °C in rev-vdW-DF2. Other residues, or fragments that don't reach bare C, can still shut the face, so that is no sign of stability either."}, {"member": "Ni(CO)4", "note": "No temperature can be given in RPBE. Any metal from the precursor by itself grows at this compound face's rates, though it would soon cover the face, so such growth may be false. The precursor's carbon has no sink in the model's main runs, so any that stays shuts the face, and limits the growth by assumption. A lack of deposition by the precursor alone, or a window's upper end, is therefore no sign that it's stable. In the other limit, if its carbon can also become graphite with no barrier, which may be too easy, the precursor alone first goes on depositing at 250 °C in rev-vdW-DF2. Only bare C atoms and chains become graphite, so any other fragments can jam the face, and delay that by over 100 K.", "rev-vdW-DF2": 523.0, "r²SCAN+rVV10": 548.0, "optB88-vdW": 548.0}, {"member": "Ni(EtCp)2", "note": "No temperature can be given in RPBE. With shared crowding, none. Any metal from the precursor by itself grows at this compound face's rates, though it would soon cover the face, so such growth may be false. The precursor's carbon has no sink in the model's main runs, so any that stays shuts the face, and limits the growth by assumption. A lack of deposition by the precursor alone, or a window's upper end, is therefore no sign that it's stable. In the other limit, if its carbon can also become graphite with no barrier, which may be too easy, the precursor alone first goes on depositing at 325 °C in rev-vdW-DF2. Only bare C atoms and chains become graphite, so any other fragments can jam the face, and delay that by over 100 K.", "r²SCAN+rVV10": 698.0, "optB88-vdW": 573.0}, {"member": "Ni(Me-amd)2", "note": "With shared crowding, 448 K. Any metal from the precursor by itself grows at this compound face's rates, though it would soon cover the face, so such growth may be false. As the precursor lands, a ligand already lets go of much of its hold on the metal, so its binding includes that, and its first barriers aren't those of the whole molecule. Whether a search finds such a form is partly chance, and can make similar precursors' binding differ by over 2 eV. The precursor's carbon has no sink in the model's main runs, so any that stays shuts the face, and limits the growth by assumption. A lack of deposition by the precursor alone, or a window's upper end, is therefore no sign that it's stable. Only bare C atoms and chains become graphite, so any other fragments can jam the face, and delay that by over 100 K. Near or below the simulated amounts of N*, DFT's layers rebuild the face or react, so their saturation is unsure, and a real face may go on reacting.", "rev-vdW-DF2": 423.0, "r²SCAN+rVV10": 423.0, "optB88-vdW": 448.0, "RPBE": 523.0}, {"member": "Ni(PF3)4", "note": "None up to 923 K in rev-vdW-DF2, r²SCAN+rVV10, optB88-vdW and RPBE."}, {"member": "Ni(acac)2", "note": "No temperature can be given in rev-vdW-DF2, r²SCAN+rVV10 and RPBE. With shared crowding, 823 K. Any metal from the precursor by itself grows at this compound face's rates, though it would soon cover the face, so such growth may be false. The precursor's carbon has no sink in the model's main runs, so any that stays shuts the face, and limits the growth by assumption. A lack of deposition by the precursor alone, or a window's upper end, is therefore no sign that it's stable. In the other limit, if its carbon can also become graphite with no barrier, which may be too easy, the precursor alone still stops up to 650 °C in rev-vdW-DF2. Other residues, or fragments that don't reach bare C, can still shut the face, so that is no sign of stability either. Near or below the simulated amounts of O*, DFT's layers rebuild the face or react, so their saturation is unsure, and a real face may go on reacting.", "optB88-vdW": 923.0}, {"member": "Ni(dmap)2", "note": "No temperature can be given in rev-vdW-DF2, r²SCAN+rVV10, optB88-vdW and RPBE. As the precursor lands, a ligand already lets go of much of its hold on the metal, so its binding includes that, and its first barriers aren't those of the whole molecule. Whether a search finds such a form is partly chance, and can make similar precursors' binding differ by over 2 eV. The precursor's carbon has no sink in the model's main runs, so any that stays shuts the face, and limits the growth by assumption. A lack of deposition by the precursor alone, or a window's upper end, is therefore no sign that it's stable. In the other limit, if its carbon can also become graphite with no barrier, which may be too easy, the precursor alone still stops up to 650 °C in rev-vdW-DF2. Other residues, or fragments that don't reach bare C, can still shut the face, so that is no sign of stability either. Near or below the simulated amounts of O*, DFT's layers rebuild the face or react, so their saturation is unsure, and a real face may go on reacting."}, {"member": "Ni(iPr-amd)2", "note": "No temperature can be given in rev-vdW-DF2, r²SCAN+rVV10 and RPBE. With shared crowding, 648 K. Any metal from the precursor by itself grows at this compound face's rates, though it would soon cover the face, so such growth may be false. At 550 to 600 °C in optB88-vdW the deposit rises in step with the precursor's dose, though the precursor alone deposits almost nothing. That run has only the shared steps, and may crowd the precursor's own O, N or Si differently, so either result may be false. As the precursor lands, a ligand already lets go of much of its hold on the metal, so its binding includes that, and its first barriers aren't those of the whole molecule. Whether a search finds such a form is partly chance, and can make similar precursors' binding differ by over 2 eV. The precursor's carbon has no sink in the model's main runs, so any that stays shuts the face, and limits the growth by assumption. A lack of deposition by the precursor alone, or a window's upper end, is therefore no sign that it's stable. In the other limit, if its carbon can also become graphite with no barrier, which may be too easy, the precursor alone first goes on depositing at 375 °C in rev-vdW-DF2. Only bare C atoms and chains become graphite, so any other fragments can jam the face, and delay that by over 100 K.", "optB88-vdW": 748.0}, {"member": "Ni(iPr-dad)2", "note": "No temperature can be given in r²SCAN+rVV10 and RPBE. With shared crowding, 673 K. Any metal from the precursor by itself grows at this compound face's rates, though it would soon cover the face, so such growth may be false. The precursor's carbon has no sink in the model's main runs, so any that stays shuts the face, and limits the growth by assumption. A lack of deposition by the precursor alone, or a window's upper end, is therefore no sign that it's stable. In the other limit, if its carbon can also become graphite with no barrier, which may be too easy, the precursor alone first goes on depositing at 375 °C in rev-vdW-DF2. Only bare C atoms and chains become graphite, so any other fragments can jam the face, and delay that by over 100 K.", "rev-vdW-DF2": 873.0, "optB88-vdW": 873.0}, {"member": "Ni(tmeda)Cl2", "note": "No temperature can be given in r²SCAN+rVV10 and RPBE. With shared crowding, 898 K. Any metal from the precursor by itself grows at this compound face's rates, though it would soon cover the face, so such growth may be false. The precursor's carbon has no sink in the model's main runs, so any that stays shuts the face, and limits the growth by assumption. A lack of deposition by the precursor alone, or a window's upper end, is therefore no sign that it's stable. In the other limit, if its carbon can also become graphite with no barrier, which may be too easy, the precursor alone first goes on depositing at 650 °C in rev-vdW-DF2. Only bare C atoms and chains become graphite, so any other fragments can jam the face, and delay that by over 100 K. Each functional takes free Ni(tmeda)Cl2 at its own lowest spin, with 0 unpaired electrons in rev-vdW-DF2, but 2 in r²SCAN+rVV10 and 2 in RPBE. On the face they all began from rev-vdW-DF2's spin, so one that favours another may bind it too weakly, by up to several tenths of an eV.", "rev-vdW-DF2": 923.0, "optB88-vdW": 873.0}, {"member": "NiCl2", "note": "For this halide the functionals may err downhill. rev-vdW-DF2's enthalpy of NiCl2(g) → Ni(s) + Cl2(g) at 25 °C is 0.29 eV, 63% under CCSD(T)'s 0.78 (which uses the metal's measured sublimation), and optB88-vdW's is near it. So their growth, above all by the precursor alone, may be false or begin too cold. Any metal from the precursor by itself grows at this compound face's rates, though it would soon cover the face, so such growth may be false. In rev-vdW-DF2 NiCl2's dose is over 10,000 times its vapour pressure at 50 to 275 °C, so it would probably just condense there. The model doesn't let it, so any growth there may be false.", "rev-vdW-DF2": 473.0, "r²SCAN+rVV10": 923.0, "optB88-vdW": 498.0, "RPBE": 923.0}, {"member": "NiCp(NO)", "note": "No temperature can be given in rev-vdW-DF2, r²SCAN+rVV10, optB88-vdW and RPBE. With shared crowding, 823 K. The precursor's carbon has no sink in the model's main runs, so any that stays shuts the face, and limits the growth by assumption. A lack of deposition by the precursor alone, or a window's upper end, is therefore no sign that it's stable. In the other limit, if its carbon can also become graphite with no barrier, which may be too easy, the precursor alone still stops up to 650 °C in rev-vdW-DF2. Other residues, or fragments that don't reach bare C, can still shut the face, so that is no sign of stability either. Near or below the simulated amounts of N* and O*, DFT's layers rebuild the face or react, so their saturation is unsure, and a real face may go on reacting."}, {"member": "NiCp2", "note": "No temperature can be given in rev-vdW-DF2, r²SCAN+rVV10, optB88-vdW and RPBE. With shared crowding, 898 K. The precursor's carbon has no sink in the model's main runs, so any that stays shuts the face, and limits the growth by assumption. A lack of deposition by the precursor alone, or a window's upper end, is therefore no sign that it's stable. In the other limit, if its carbon can also become graphite with no barrier, which may be too easy, the precursor alone first goes on depositing at 525 °C in rev-vdW-DF2. Only bare C atoms and chains become graphite, so any other fragments can jam the face, and delay that by over 100 K."}]}, {"quantity": "the lowest temperature at which one dose of the precursor by itself leaves a C atom a nm² in broken ligands, in K", "methods_and_checks": ["Our own mean-field simulations of thermal ALD on one face of the film, every 25 °C from 50 to 650 °C, with rate constants from plane-wave DFT: rev-vdW-DF2's structures and vibrations, and each functional's single points. Doses are 10 Pa of the precursor for 2 s and 100 Pa of each co-reactant for 10 s. optB88-vdW is close kin to rev-vdW-DF2, and RPBE has no dispersion, which can give a molecule a false barrier to landing. The model has only the film's own surface and buries free carbon only where a quantity says so, so it can miss the decomposition that ends a real window. It assumes that by-products never return, so that an uphill cycle can run, that a dose of Si or B limits itself, and that just one layer of a compound film can react in a cycle, and mixes freely. It also assumes that H and a co-reactant's own species don't crowd the precursor's, though in DFT's layers they do. Many windows rest on that, so a note gives rev-vdW-DF2's value with shared crowding where it differs. Each cycle has its own list of steps, whose choice can change a carbon-bearing precursor's growth hundreds of times, and decide whether there is any. A full layer can jam, since a step's products need their whole size in it, which can give a false lack of growth. Growth can be very sensitive to those sizes: making one residue 7% smaller cut one cycle's a hundredfold, and giving fragments that differ only in H their own sizes, in place of one, moved some onsets by over 200 K, in several functionals alike. Growth counts as the film's where it's near its composition, the precursor doesn't go on depositing with its residues, and no one foreign solid stays favoured, with over one atom a nm² of its foreign elements on the face, through all the doses (in unlimited growth, the precursor's) of the last cycle, or of most of the last ones where they swing. One usually is after some dose, so a real film may be impure. Growth doesn't count as self-limited where a longer dose of the precursor, or of a co-reactant with Al or Zn, was found to raise the deposit steeply, to several layers. All four functionals put every checked deposition from a halide, a carbonyl or RuO4 too far uphill, by about half of its enthalpy's mean size, so a lack of growth, or etching, may be false even where they agree. This model missed our pass mark against published processes (70% of each outcome right, and temperatures within 50 K, better than guessing their median and 75% in order). So did an earlier version, whose cases guided its changes. It ran at its own doses, on flat faces, and is fitted to no case, but wasn't built blind to any. Growth counted, self-limited or not, at any temperature that the paper tried, unless one foreign solid stayed favoured. The figures are rev-vdW-DF2's. Its new cases are too few for a pass. Of 6 processes that grew the metal, it grew it in 3, but all of those are just old cases with one more dose. In 6 that grew an oxide or a nitride, it grew no metal, but nothing else either. For 7 precursors, its temperatures of decomposition were a mean 219 K from the published ones (42% of the absolute temperature; +162 K with its sign), or 120 K (23%; +40 K) if their carbon can become graphite, against 85 K for guessing their median. Many of the published ones are only upper bounds, and one is disputed. On the old cases, which are no test of the changes, it grew the metal in 19 of the 24 that did (RPBE in 4, and rev-vdW-DF2 in 2 if every adsorbate crowds every other), and wrongly in 3 of the 11 that didn't. It was off by 78 K (16%; +58 K) in 18 lowest reported temperatures of growth, against 47 K for guessing, and by 267 K (50%; +255 K) in 8 of decomposition, or 126 K (24%; +37 K) with graphite, against 86 K. Temperatures outside 50 to 650 °C count as those ends, and without graphite 9 of the 15 precursors didn't decompose below 650 °C. Most of the processes that grew the metal burn the ligands of Ru, Rh or Ir, and none confirms the model's growth from a chloride, or of a silicide or an aluminide. The model also missed our pass mark on published processes for Co, Cu, Ni, Pt, W and four nitrides, with no silicide or aluminide among them. They were listed beforehand, but the model was then changed after runs on closely related cycles, and a few weren't calculated. In rev-vdW-DF2 it grew the metal in 13 of 15 that did (7 if every adsorbate crowds every other, and 4 in RPBE), though two of those were only a Cu precursor's own decomposition. The count stayed at 13 until more of nitrogen's steps were added, which made it 14, but that came after these results had been seen, so the gain is no test. It grew the metal in just 2 of 12 more that had been set aside as poorer tests. It grew a conducting nitride in 2 of 10 that did, and only from 450 °C. Of 28 that gave an oxide, another nitride or nothing, it wrongly grew the conductor in 11 (4 with that crowding), and nothing in 14. With O₂ or O₃ as the only co-reactant, all 12 processes of Co, Cu, Ni and W really gave oxides, but it gave the metal in 7. It was off by a mean 122 K (23% of the absolute temperature; +89 K with its sign) in 11 lowest reported temperatures of growth, most of all on the nitrides, against 79 K for guessing their median. In 11 temperatures of decomposition, many only bounds and none on Cu or Ni, it was off by 264 K (51%; +264 K), or 135 K (26%; +84 K) with graphite, against 66 K. Those figures count as 650 °C the 2 that didn't grow below that, and the 7 that didn't decompose (1 with graphite)."], "members": [{"member": "Ni(CH2CHCH2)2", "note": "Perhaps lower in rev-vdW-DF2, r²SCAN+rVV10, optB88-vdW and RPBE. With shared crowding, 548 K. Any metal from the precursor by itself grows at this compound face's rates, though it would soon cover the face, so such growth may be false. The precursor's carbon has no sink in the model's main runs, so any that stays shuts the face, and limits the growth by assumption. A lack of deposition by the precursor alone, or a window's upper end, is therefore no sign that it's stable. In the other limit, if its carbon can also become graphite with no barrier, which may be too easy, the precursor alone first goes on depositing at 325 °C in rev-vdW-DF2. Only bare C atoms and chains become graphite, so any other fragments can jam the face, and delay that by over 100 K.", "rev-vdW-DF2": 323.0, "r²SCAN+rVV10": 323.0, "optB88-vdW": 323.0, "RPBE": 323.0}, {"member": "Ni(CH2CHCH2)Cp", "note": "Perhaps lower in rev-vdW-DF2, r²SCAN+rVV10 and optB88-vdW. With shared crowding, 473 K. The precursor's carbon has no sink in the model's main runs, so any that stays shuts the face, and limits the growth by assumption. A lack of deposition by the precursor alone, or a window's upper end, is therefore no sign that it's stable. In the other limit, if its carbon can also become graphite with no barrier, which may be too easy, the precursor alone still stops up to 650 °C in rev-vdW-DF2. Other residues, or fragments that don't reach bare C, can still shut the face, so that is no sign of stability either.", "rev-vdW-DF2": 323.0, "r²SCAN+rVV10": 323.0, "optB88-vdW": 323.0, "RPBE": 448.0}, {"member": "Ni(CO)4", "note": "None up to 923 K in rev-vdW-DF2, r²SCAN+rVV10, optB88-vdW and RPBE. Any metal from the precursor by itself grows at this compound face's rates, though it would soon cover the face, so such growth may be false. The precursor's carbon has no sink in the model's main runs, so any that stays shuts the face, and limits the growth by assumption. A lack of deposition by the precursor alone, or a window's upper end, is therefore no sign that it's stable. In the other limit, if its carbon can also become graphite with no barrier, which may be too easy, the precursor alone first goes on depositing at 250 °C in rev-vdW-DF2. Only bare C atoms and chains become graphite, so any other fragments can jam the face, and delay that by over 100 K."}, {"member": "Ni(EtCp)2", "note": "None up to 923 K in RPBE. Perhaps lower in rev-vdW-DF2, r²SCAN+rVV10 and optB88-vdW. Any metal from the precursor by itself grows at this compound face's rates, though it would soon cover the face, so such growth may be false. The precursor's carbon has no sink in the model's main runs, so any that stays shuts the face, and limits the growth by assumption. A lack of deposition by the precursor alone, or a window's upper end, is therefore no sign that it's stable. In the other limit, if its carbon can also become graphite with no barrier, which may be too easy, the precursor alone first goes on depositing at 325 °C in rev-vdW-DF2. Only bare C atoms and chains become graphite, so any other fragments can jam the face, and delay that by over 100 K.", "rev-vdW-DF2": 323.0, "r²SCAN+rVV10": 323.0, "optB88-vdW": 323.0}, {"member": "Ni(Me-amd)2", "note": "Perhaps lower in rev-vdW-DF2, r²SCAN+rVV10, optB88-vdW and RPBE. Any metal from the precursor by itself grows at this compound face's rates, though it would soon cover the face, so such growth may be false. As the precursor lands, a ligand already lets go of much of its hold on the metal, so its binding includes that, and its first barriers aren't those of the whole molecule. Whether a search finds such a form is partly chance, and can make similar precursors' binding differ by over 2 eV. The precursor's carbon has no sink in the model's main runs, so any that stays shuts the face, and limits the growth by assumption. A lack of deposition by the precursor alone, or a window's upper end, is therefore no sign that it's stable. Only bare C atoms and chains become graphite, so any other fragments can jam the face, and delay that by over 100 K. Near or below the simulated amounts of N*, DFT's layers rebuild the face or react, so their saturation is unsure, and a real face may go on reacting.", "rev-vdW-DF2": 323.0, "r²SCAN+rVV10": 323.0, "optB88-vdW": 323.0, "RPBE": 323.0}, {"member": "Ni(acac)2", "note": "None up to 923 K in RPBE. Perhaps lower in rev-vdW-DF2, r²SCAN+rVV10 and optB88-vdW. Any metal from the precursor by itself grows at this compound face's rates, though it would soon cover the face, so such growth may be false. The precursor's carbon has no sink in the model's main runs, so any that stays shuts the face, and limits the growth by assumption. A lack of deposition by the precursor alone, or a window's upper end, is therefore no sign that it's stable. In the other limit, if its carbon can also become graphite with no barrier, which may be too easy, the precursor alone still stops up to 650 °C in rev-vdW-DF2. Other residues, or fragments that don't reach bare C, can still shut the face, so that is no sign of stability either. Near or below the simulated amounts of O*, DFT's layers rebuild the face or react, so their saturation is unsure, and a real face may go on reacting.", "rev-vdW-DF2": 323.0, "r²SCAN+rVV10": 323.0, "optB88-vdW": 323.0}, {"member": "Ni(dmap)2", "note": "Perhaps lower in rev-vdW-DF2, r²SCAN+rVV10 and optB88-vdW. With shared crowding, 448 K. As the precursor lands, a ligand already lets go of much of its hold on the metal, so its binding includes that, and its first barriers aren't those of the whole molecule. Whether a search finds such a form is partly chance, and can make similar precursors' binding differ by over 2 eV. The precursor's carbon has no sink in the model's main runs, so any that stays shuts the face, and limits the growth by assumption. A lack of deposition by the precursor alone, or a window's upper end, is therefore no sign that it's stable. In the other limit, if its carbon can also become graphite with no barrier, which may be too easy, the precursor alone still stops up to 650 °C in rev-vdW-DF2. Other residues, or fragments that don't reach bare C, can still shut the face, so that is no sign of stability either. Near or below the simulated amounts of O*, DFT's layers rebuild the face or react, so their saturation is unsure, and a real face may go on reacting.", "rev-vdW-DF2": 323.0, "r²SCAN+rVV10": 323.0, "optB88-vdW": 323.0}, {"member": "Ni(iPr-amd)2", "note": "None up to 923 K in RPBE. Perhaps lower in rev-vdW-DF2, r²SCAN+rVV10 and optB88-vdW. Any metal from the precursor by itself grows at this compound face's rates, though it would soon cover the face, so such growth may be false. At 550 to 600 °C in optB88-vdW the deposit rises in step with the precursor's dose, though the precursor alone deposits almost nothing. That run has only the shared steps, and may crowd the precursor's own O, N or Si differently, so either result may be false. As the precursor lands, a ligand already lets go of much of its hold on the metal, so its binding includes that, and its first barriers aren't those of the whole molecule. Whether a search finds such a form is partly chance, and can make similar precursors' binding differ by over 2 eV. The precursor's carbon has no sink in the model's main runs, so any that stays shuts the face, and limits the growth by assumption. A lack of deposition by the precursor alone, or a window's upper end, is therefore no sign that it's stable. In the other limit, if its carbon can also become graphite with no barrier, which may be too easy, the precursor alone first goes on depositing at 375 °C in rev-vdW-DF2. Only bare C atoms and chains become graphite, so any other fragments can jam the face, and delay that by over 100 K.", "rev-vdW-DF2": 323.0, "r²SCAN+rVV10": 323.0, "optB88-vdW": 323.0}, {"member": "Ni(iPr-dad)2", "note": "None up to 923 K in RPBE. Perhaps lower in rev-vdW-DF2, r²SCAN+rVV10 and optB88-vdW. Any metal from the precursor by itself grows at this compound face's rates, though it would soon cover the face, so such growth may be false. The precursor's carbon has no sink in the model's main runs, so any that stays shuts the face, and limits the growth by assumption. A lack of deposition by the precursor alone, or a window's upper end, is therefore no sign that it's stable. In the other limit, if its carbon can also become graphite with no barrier, which may be too easy, the precursor alone first goes on depositing at 375 °C in rev-vdW-DF2. Only bare C atoms and chains become graphite, so any other fragments can jam the face, and delay that by over 100 K.", "rev-vdW-DF2": 323.0, "r²SCAN+rVV10": 323.0, "optB88-vdW": 323.0}, {"member": "Ni(tmeda)Cl2", "note": "None up to 923 K in rev-vdW-DF2, r²SCAN+rVV10, optB88-vdW and RPBE. Any metal from the precursor by itself grows at this compound face's rates, though it would soon cover the face, so such growth may be false. The precursor's carbon has no sink in the model's main runs, so any that stays shuts the face, and limits the growth by assumption. A lack of deposition by the precursor alone, or a window's upper end, is therefore no sign that it's stable. In the other limit, if its carbon can also become graphite with no barrier, which may be too easy, the precursor alone first goes on depositing at 650 °C in rev-vdW-DF2. Only bare C atoms and chains become graphite, so any other fragments can jam the face, and delay that by over 100 K. Each functional takes free Ni(tmeda)Cl2 at its own lowest spin, with 0 unpaired electrons in rev-vdW-DF2, but 2 in r²SCAN+rVV10 and 2 in RPBE. On the face they all began from rev-vdW-DF2's spin, so one that favours another may bind it too weakly, by up to several tenths of an eV."}, {"member": "NiCp(NO)", "note": "With shared crowding, 548 K. The precursor's carbon has no sink in the model's main runs, so any that stays shuts the face, and limits the growth by assumption. A lack of deposition by the precursor alone, or a window's upper end, is therefore no sign that it's stable. In the other limit, if its carbon can also become graphite with no barrier, which may be too easy, the precursor alone still stops up to 650 °C in rev-vdW-DF2. Other residues, or fragments that don't reach bare C, can still shut the face, so that is no sign of stability either. Near or below the simulated amounts of N* and O*, DFT's layers rebuild the face or react, so their saturation is unsure, and a real face may go on reacting.", "rev-vdW-DF2": 373.0, "r²SCAN+rVV10": 373.0, "optB88-vdW": 373.0, "RPBE": 448.0}, {"member": "NiCp2", "note": "None up to 923 K in RPBE. Perhaps lower in rev-vdW-DF2, r²SCAN+rVV10 and optB88-vdW. The precursor's carbon has no sink in the model's main runs, so any that stays shuts the face, and limits the growth by assumption. A lack of deposition by the precursor alone, or a window's upper end, is therefore no sign that it's stable. In the other limit, if its carbon can also become graphite with no barrier, which may be too easy, the precursor alone first goes on depositing at 525 °C in rev-vdW-DF2. Only bare C atoms and chains become graphite, so any other fragments can jam the face, and delay that by over 100 K.", "rev-vdW-DF2": 323.0, "r²SCAN+rVV10": 323.0, "optB88-vdW": 323.0}]}, {"quantity": "the lowest temperature at which the precursor by itself goes on depositing if its carbon can also become graphite with no barrier, in K", "methods_and_checks": ["Our own mean-field simulations of thermal ALD on one face of the film, every 25 °C from 50 to 650 °C, with rate constants from plane-wave DFT: rev-vdW-DF2's structures and vibrations, and each functional's single points. Doses are 10 Pa of the precursor for 2 s and 100 Pa of each co-reactant for 10 s. optB88-vdW is close kin to rev-vdW-DF2, and RPBE has no dispersion, which can give a molecule a false barrier to landing. The model has only the film's own surface and buries free carbon only where a quantity says so, so it can miss the decomposition that ends a real window. It assumes that by-products never return, so that an uphill cycle can run, that a dose of Si or B limits itself, and that just one layer of a compound film can react in a cycle, and mixes freely. It also assumes that H and a co-reactant's own species don't crowd the precursor's, though in DFT's layers they do. Many windows rest on that, so a note gives rev-vdW-DF2's value with shared crowding where it differs. Each cycle has its own list of steps, whose choice can change a carbon-bearing precursor's growth hundreds of times, and decide whether there is any. A full layer can jam, since a step's products need their whole size in it, which can give a false lack of growth. Growth can be very sensitive to those sizes: making one residue 7% smaller cut one cycle's a hundredfold, and giving fragments that differ only in H their own sizes, in place of one, moved some onsets by over 200 K, in several functionals alike. Growth counts as the film's where it's near its composition, the precursor doesn't go on depositing with its residues, and no one foreign solid stays favoured, with over one atom a nm² of its foreign elements on the face, through all the doses (in unlimited growth, the precursor's) of the last cycle, or of most of the last ones where they swing. One usually is after some dose, so a real film may be impure. Growth doesn't count as self-limited where a longer dose of the precursor, or of a co-reactant with Al or Zn, was found to raise the deposit steeply, to several layers. All four functionals put every checked deposition from a halide, a carbonyl or RuO4 too far uphill, by about half of its enthalpy's mean size, so a lack of growth, or etching, may be false even where they agree. This model missed our pass mark against published processes (70% of each outcome right, and temperatures within 50 K, better than guessing their median and 75% in order). So did an earlier version, whose cases guided its changes. It ran at its own doses, on flat faces, and is fitted to no case, but wasn't built blind to any. Growth counted, self-limited or not, at any temperature that the paper tried, unless one foreign solid stayed favoured. The figures are rev-vdW-DF2's. Its new cases are too few for a pass. Of 6 processes that grew the metal, it grew it in 3, but all of those are just old cases with one more dose. In 6 that grew an oxide or a nitride, it grew no metal, but nothing else either. For 7 precursors, its temperatures of decomposition were a mean 219 K from the published ones (42% of the absolute temperature; +162 K with its sign), or 120 K (23%; +40 K) if their carbon can become graphite, against 85 K for guessing their median. Many of the published ones are only upper bounds, and one is disputed. On the old cases, which are no test of the changes, it grew the metal in 19 of the 24 that did (RPBE in 4, and rev-vdW-DF2 in 2 if every adsorbate crowds every other), and wrongly in 3 of the 11 that didn't. It was off by 78 K (16%; +58 K) in 18 lowest reported temperatures of growth, against 47 K for guessing, and by 267 K (50%; +255 K) in 8 of decomposition, or 126 K (24%; +37 K) with graphite, against 86 K. Temperatures outside 50 to 650 °C count as those ends, and without graphite 9 of the 15 precursors didn't decompose below 650 °C. Most of the processes that grew the metal burn the ligands of Ru, Rh or Ir, and none confirms the model's growth from a chloride, or of a silicide or an aluminide. The model also missed our pass mark on published processes for Co, Cu, Ni, Pt, W and four nitrides, with no silicide or aluminide among them. They were listed beforehand, but the model was then changed after runs on closely related cycles, and a few weren't calculated. In rev-vdW-DF2 it grew the metal in 13 of 15 that did (7 if every adsorbate crowds every other, and 4 in RPBE), though two of those were only a Cu precursor's own decomposition. The count stayed at 13 until more of nitrogen's steps were added, which made it 14, but that came after these results had been seen, so the gain is no test. It grew the metal in just 2 of 12 more that had been set aside as poorer tests. It grew a conducting nitride in 2 of 10 that did, and only from 450 °C. Of 28 that gave an oxide, another nitride or nothing, it wrongly grew the conductor in 11 (4 with that crowding), and nothing in 14. With O₂ or O₃ as the only co-reactant, all 12 processes of Co, Cu, Ni and W really gave oxides, but it gave the metal in 7. It was off by a mean 122 K (23% of the absolute temperature; +89 K with its sign) in 11 lowest reported temperatures of growth, most of all on the nitrides, against 79 K for guessing their median. In 11 temperatures of decomposition, many only bounds and none on Cu or Ni, it was off by 264 K (51%; +264 K), or 135 K (26%; +84 K) with graphite, against 66 K. Those figures count as 650 °C the 2 that didn't grow below that, and the 7 that didn't decompose (1 with graphite)."], "members": [{"member": "Ni(CH2CHCH2)2", "note": "With shared crowding, 673 K. Any metal from the precursor by itself grows at this compound face's rates, though it would soon cover the face, so such growth may be false. The precursor's carbon has no sink in the model's main runs, so any that stays shuts the face, and limits the growth by assumption. A lack of deposition by the precursor alone, or a window's upper end, is therefore no sign that it's stable. In the other limit, if its carbon can also become graphite with no barrier, which may be too easy, the precursor alone first goes on depositing at 325 °C in rev-vdW-DF2. Only bare C atoms and chains become graphite, so any other fragments can jam the face, and delay that by over 100 K.", "RPBE": 623.0}, {"member": "Ni(CH2CHCH2)Cp", "note": "No temperature can be given in rev-vdW-DF2, r²SCAN+rVV10 and optB88-vdW. With shared crowding, 923 K. The precursor's carbon has no sink in the model's main runs, so any that stays shuts the face, and limits the growth by assumption. A lack of deposition by the precursor alone, or a window's upper end, is therefore no sign that it's stable. In the other limit, if its carbon can also become graphite with no barrier, which may be too easy, the precursor alone still stops up to 650 °C in rev-vdW-DF2. Other residues, or fragments that don't reach bare C, can still shut the face, so that is no sign of stability either.", "RPBE": 923.0}, {"member": "Ni(CO)4", "note": "No temperature can be given in RPBE. Any metal from the precursor by itself grows at this compound face's rates, though it would soon cover the face, so such growth may be false. The precursor's carbon has no sink in the model's main runs, so any that stays shuts the face, and limits the growth by assumption. A lack of deposition by the precursor alone, or a window's upper end, is therefore no sign that it's stable. In the other limit, if its carbon can also become graphite with no barrier, which may be too easy, the precursor alone first goes on depositing at 250 °C in rev-vdW-DF2. Only bare C atoms and chains become graphite, so any other fragments can jam the face, and delay that by over 100 K.", "rev-vdW-DF2": 523.0, "r²SCAN+rVV10": 548.0, "optB88-vdW": 548.0}, {"member": "Ni(EtCp)2", "note": "No temperature can be given in RPBE. With shared crowding, none. Any metal from the precursor by itself grows at this compound face's rates, though it would soon cover the face, so such growth may be false. The precursor's carbon has no sink in the model's main runs, so any that stays shuts the face, and limits the growth by assumption. A lack of deposition by the precursor alone, or a window's upper end, is therefore no sign that it's stable. In the other limit, if its carbon can also become graphite with no barrier, which may be too easy, the precursor alone first goes on depositing at 325 °C in rev-vdW-DF2. Only bare C atoms and chains become graphite, so any other fragments can jam the face, and delay that by over 100 K.", "r²SCAN+rVV10": 698.0, "optB88-vdW": 573.0}, {"member": "Ni(Me-amd)2", "note": "With shared crowding, 448 K. Any metal from the precursor by itself grows at this compound face's rates, though it would soon cover the face, so such growth may be false. As the precursor lands, a ligand already lets go of much of its hold on the metal, so its binding includes that, and its first barriers aren't those of the whole molecule. Whether a search finds such a form is partly chance, and can make similar precursors' binding differ by over 2 eV. The precursor's carbon has no sink in the model's main runs, so any that stays shuts the face, and limits the growth by assumption. A lack of deposition by the precursor alone, or a window's upper end, is therefore no sign that it's stable. Only bare C atoms and chains become graphite, so any other fragments can jam the face, and delay that by over 100 K. Near or below the simulated amounts of N*, DFT's layers rebuild the face or react, so their saturation is unsure, and a real face may go on reacting.", "rev-vdW-DF2": 423.0, "r²SCAN+rVV10": 423.0, "optB88-vdW": 448.0, "RPBE": 523.0}, {"member": "Ni(acac)2", "note": "No temperature can be given in rev-vdW-DF2, r²SCAN+rVV10, optB88-vdW and RPBE. Any metal from the precursor by itself grows at this compound face's rates, though it would soon cover the face, so such growth may be false. The precursor's carbon has no sink in the model's main runs, so any that stays shuts the face, and limits the growth by assumption. A lack of deposition by the precursor alone, or a window's upper end, is therefore no sign that it's stable. In the other limit, if its carbon can also become graphite with no barrier, which may be too easy, the precursor alone still stops up to 650 °C in rev-vdW-DF2. Other residues, or fragments that don't reach bare C, can still shut the face, so that is no sign of stability either. Near or below the simulated amounts of O*, DFT's layers rebuild the face or react, so their saturation is unsure, and a real face may go on reacting."}, {"member": "Ni(dmap)2", "note": "No temperature can be given in rev-vdW-DF2, r²SCAN+rVV10, optB88-vdW and RPBE. As the precursor lands, a ligand already lets go of much of its hold on the metal, so its binding includes that, and its first barriers aren't those of the whole molecule. Whether a search finds such a form is partly chance, and can make similar precursors' binding differ by over 2 eV. The precursor's carbon has no sink in the model's main runs, so any that stays shuts the face, and limits the growth by assumption. A lack of deposition by the precursor alone, or a window's upper end, is therefore no sign that it's stable. In the other limit, if its carbon can also become graphite with no barrier, which may be too easy, the precursor alone still stops up to 650 °C in rev-vdW-DF2. Other residues, or fragments that don't reach bare C, can still shut the face, so that is no sign of stability either. Near or below the simulated amounts of O*, DFT's layers rebuild the face or react, so their saturation is unsure, and a real face may go on reacting."}, {"member": "Ni(iPr-amd)2", "note": "No temperature can be given in RPBE. Any metal from the precursor by itself grows at this compound face's rates, though it would soon cover the face, so such growth may be false. At 550 to 600 °C in optB88-vdW the deposit rises in step with the precursor's dose, though the precursor alone deposits almost nothing. That run has only the shared steps, and may crowd the precursor's own O, N or Si differently, so either result may be false. As the precursor lands, a ligand already lets go of much of its hold on the metal, so its binding includes that, and its first barriers aren't those of the whole molecule. Whether a search finds such a form is partly chance, and can make similar precursors' binding differ by over 2 eV. The precursor's carbon has no sink in the model's main runs, so any that stays shuts the face, and limits the growth by assumption. A lack of deposition by the precursor alone, or a window's upper end, is therefore no sign that it's stable. In the other limit, if its carbon can also become graphite with no barrier, which may be too easy, the precursor alone first goes on depositing at 375 °C in rev-vdW-DF2. Only bare C atoms and chains become graphite, so any other fragments can jam the face, and delay that by over 100 K.", "rev-vdW-DF2": 648.0, "r²SCAN+rVV10": 698.0, "optB88-vdW": 673.0}, {"member": "Ni(iPr-dad)2", "note": "No temperature can be given in RPBE. With shared crowding, none. Any metal from the precursor by itself grows at this compound face's rates, though it would soon cover the face, so such growth may be false. The precursor's carbon has no sink in the model's main runs, so any that stays shuts the face, and limits the growth by assumption. A lack of deposition by the precursor alone, or a window's upper end, is therefore no sign that it's stable. In the other limit, if its carbon can also become graphite with no barrier, which may be too easy, the precursor alone first goes on depositing at 375 °C in rev-vdW-DF2. Only bare C atoms and chains become graphite, so any other fragments can jam the face, and delay that by over 100 K.", "rev-vdW-DF2": 648.0, "r²SCAN+rVV10": 698.0, "optB88-vdW": 673.0}, {"member": "Ni(tmeda)Cl2", "note": "No temperature can be given in r²SCAN+rVV10. With shared crowding, 898 K. Any metal from the precursor by itself grows at this compound face's rates, though it would soon cover the face, so such growth may be false. The precursor's carbon has no sink in the model's main runs, so any that stays shuts the face, and limits the growth by assumption. A lack of deposition by the precursor alone, or a window's upper end, is therefore no sign that it's stable. In the other limit, if its carbon can also become graphite with no barrier, which may be too easy, the precursor alone first goes on depositing at 650 °C in rev-vdW-DF2. Only bare C atoms and chains become graphite, so any other fragments can jam the face, and delay that by over 100 K. Each functional takes free Ni(tmeda)Cl2 at its own lowest spin, with 0 unpaired electrons in rev-vdW-DF2, but 2 in r²SCAN+rVV10 and 2 in RPBE. On the face they all began from rev-vdW-DF2's spin, so one that favours another may bind it too weakly, by up to several tenths of an eV.", "rev-vdW-DF2": 923.0, "optB88-vdW": 898.0, "RPBE": 848.0}, {"member": "NiCp(NO)", "note": "No temperature can be given in rev-vdW-DF2, r²SCAN+rVV10, optB88-vdW and RPBE. With shared crowding, 798 K. The precursor's carbon has no sink in the model's main runs, so any that stays shuts the face, and limits the growth by assumption. A lack of deposition by the precursor alone, or a window's upper end, is therefore no sign that it's stable. In the other limit, if its carbon can also become graphite with no barrier, which may be too easy, the precursor alone still stops up to 650 °C in rev-vdW-DF2. Other residues, or fragments that don't reach bare C, can still shut the face, so that is no sign of stability either. Near or below the simulated amounts of N* and O*, DFT's layers rebuild the face or react, so their saturation is unsure, and a real face may go on reacting."}, {"member": "NiCp2", "note": "No temperature can be given in RPBE. With shared crowding, 823 K. The precursor's carbon has no sink in the model's main runs, so any that stays shuts the face, and limits the growth by assumption. A lack of deposition by the precursor alone, or a window's upper end, is therefore no sign that it's stable. In the other limit, if its carbon can also become graphite with no barrier, which may be too easy, the precursor alone first goes on depositing at 525 °C in rev-vdW-DF2. Only bare C atoms and chains become graphite, so any other fragments can jam the face, and delay that by over 100 K.", "rev-vdW-DF2": 798.0, "r²SCAN+rVV10": 773.0, "optB88-vdW": 773.0}]}, {"quantity": "the width of the film's window of self-limited growth up to 400 °C, in K (25 for each temperature in it)", "methods_and_checks": ["Our own mean-field simulations of thermal ALD on one face of the film, every 25 °C from 50 to 650 °C, with rate constants from plane-wave DFT: rev-vdW-DF2's structures and vibrations, and each functional's single points. Doses are 10 Pa of the precursor for 2 s and 100 Pa of each co-reactant for 10 s. optB88-vdW is close kin to rev-vdW-DF2, and RPBE has no dispersion, which can give a molecule a false barrier to landing. The model has only the film's own surface and buries free carbon only where a quantity says so, so it can miss the decomposition that ends a real window. It assumes that by-products never return, so that an uphill cycle can run, that a dose of Si or B limits itself, and that just one layer of a compound film can react in a cycle, and mixes freely. It also assumes that H and a co-reactant's own species don't crowd the precursor's, though in DFT's layers they do. Many windows rest on that, so a note gives rev-vdW-DF2's value with shared crowding where it differs. Each cycle has its own list of steps, whose choice can change a carbon-bearing precursor's growth hundreds of times, and decide whether there is any. A full layer can jam, since a step's products need their whole size in it, which can give a false lack of growth. Growth can be very sensitive to those sizes: making one residue 7% smaller cut one cycle's a hundredfold, and giving fragments that differ only in H their own sizes, in place of one, moved some onsets by over 200 K, in several functionals alike. Growth counts as the film's where it's near its composition, the precursor doesn't go on depositing with its residues, and no one foreign solid stays favoured, with over one atom a nm² of its foreign elements on the face, through all the doses (in unlimited growth, the precursor's) of the last cycle, or of most of the last ones where they swing. One usually is after some dose, so a real film may be impure. Growth doesn't count as self-limited where a longer dose of the precursor, or of a co-reactant with Al or Zn, was found to raise the deposit steeply, to several layers. All four functionals put every checked deposition from a halide, a carbonyl or RuO4 too far uphill, by about half of its enthalpy's mean size, so a lack of growth, or etching, may be false even where they agree. This model missed our pass mark against published processes (70% of each outcome right, and temperatures within 50 K, better than guessing their median and 75% in order). So did an earlier version, whose cases guided its changes. It ran at its own doses, on flat faces, and is fitted to no case, but wasn't built blind to any. Growth counted, self-limited or not, at any temperature that the paper tried, unless one foreign solid stayed favoured. The figures are rev-vdW-DF2's. Its new cases are too few for a pass. Of 6 processes that grew the metal, it grew it in 3, but all of those are just old cases with one more dose. In 6 that grew an oxide or a nitride, it grew no metal, but nothing else either. For 7 precursors, its temperatures of decomposition were a mean 219 K from the published ones (42% of the absolute temperature; +162 K with its sign), or 120 K (23%; +40 K) if their carbon can become graphite, against 85 K for guessing their median. Many of the published ones are only upper bounds, and one is disputed. On the old cases, which are no test of the changes, it grew the metal in 19 of the 24 that did (RPBE in 4, and rev-vdW-DF2 in 2 if every adsorbate crowds every other), and wrongly in 3 of the 11 that didn't. It was off by 78 K (16%; +58 K) in 18 lowest reported temperatures of growth, against 47 K for guessing, and by 267 K (50%; +255 K) in 8 of decomposition, or 126 K (24%; +37 K) with graphite, against 86 K. Temperatures outside 50 to 650 °C count as those ends, and without graphite 9 of the 15 precursors didn't decompose below 650 °C. Most of the processes that grew the metal burn the ligands of Ru, Rh or Ir, and none confirms the model's growth from a chloride, or of a silicide or an aluminide. The model also missed our pass mark on published processes for Co, Cu, Ni, Pt, W and four nitrides, with no silicide or aluminide among them. They were listed beforehand, but the model was then changed after runs on closely related cycles, and a few weren't calculated. In rev-vdW-DF2 it grew the metal in 13 of 15 that did (7 if every adsorbate crowds every other, and 4 in RPBE), though two of those were only a Cu precursor's own decomposition. The count stayed at 13 until more of nitrogen's steps were added, which made it 14, but that came after these results had been seen, so the gain is no test. It grew the metal in just 2 of 12 more that had been set aside as poorer tests. It grew a conducting nitride in 2 of 10 that did, and only from 450 °C. Of 28 that gave an oxide, another nitride or nothing, it wrongly grew the conductor in 11 (4 with that crowding), and nothing in 14. With O₂ or O₃ as the only co-reactant, all 12 processes of Co, Cu, Ni and W really gave oxides, but it gave the metal in 7. It was off by a mean 122 K (23% of the absolute temperature; +89 K with its sign) in 11 lowest reported temperatures of growth, most of all on the nitrides, against 79 K for guessing their median. In 11 temperatures of decomposition, many only bounds and none on Cu or Ni, it was off by 264 K (51%; +264 K), or 135 K (26%; +84 K) with graphite, against 66 K. Those figures count as 650 °C the 2 that didn't grow below that, and the 7 that didn't decompose (1 with graphite)."], "members": [{"member": "Ni(CH2CHCH2)2", "note": "Any metal from the precursor by itself grows at this compound face's rates, though it would soon cover the face, so such growth may be false. The precursor's carbon has no sink in the model's main runs, so any that stays shuts the face, and limits the growth by assumption. A lack of deposition by the precursor alone, or a window's upper end, is therefore no sign that it's stable. In the other limit, if its carbon can also become graphite with no barrier, which may be too easy, the precursor alone first goes on depositing at 325 °C in rev-vdW-DF2. Only bare C atoms and chains become graphite, so any other fragments can jam the face, and delay that by over 100 K. Growth counts as self-limited at 350 to 375 °C in rev-vdW-DF2; 350 °C in r²SCAN+rVV10, but may not be saturated, since at up to 100 K less the deposit rises steeply with a longer dose. In rev-vdW-DF2 at 375 to 400 °C a dose converts or removes nearly all of the main solid in the one layer within reach, so with a deeper reach it might go on.", "rev-vdW-DF2": 0.0, "r²SCAN+rVV10": 0.0, "optB88-vdW": 0.0, "RPBE": 0.0}, {"member": "Ni(CH2CHCH2)Cp", "note": "The precursor's carbon has no sink in the model's main runs, so any that stays shuts the face, and limits the growth by assumption. A lack of deposition by the precursor alone, or a window's upper end, is therefore no sign that it's stable. In the other limit, if its carbon can also become graphite with no barrier, which may be too easy, the precursor alone still stops up to 650 °C in rev-vdW-DF2. Other residues, or fragments that don't reach bare C, can still shut the face, so that is no sign of stability either.", "rev-vdW-DF2": 0.0, "r²SCAN+rVV10": 0.0, "optB88-vdW": 0.0, "RPBE": 0.0}, {"member": "Ni(CO)4", "note": "Any metal from the precursor by itself grows at this compound face's rates, though it would soon cover the face, so such growth may be false. The precursor's carbon has no sink in the model's main runs, so any that stays shuts the face, and limits the growth by assumption. A lack of deposition by the precursor alone, or a window's upper end, is therefore no sign that it's stable. In the other limit, if its carbon can also become graphite with no barrier, which may be too easy, the precursor alone first goes on depositing at 250 °C in rev-vdW-DF2. Only bare C atoms and chains become graphite, so any other fragments can jam the face, and delay that by over 100 K. Growth counts as self-limited at 250 °C in rev-vdW-DF2, but may not be saturated, since at up to 100 K less the deposit rises steeply with a longer dose. In rev-vdW-DF2 at 275 to 400 °C a dose converts or removes nearly all of the main solid in the one layer within reach, so with a deeper reach it might go on.", "rev-vdW-DF2": 0.0, "r²SCAN+rVV10": 0.0, "optB88-vdW": 0.0, "RPBE": 0.0}, {"member": "Ni(EtCp)2", "note": "Any metal from the precursor by itself grows at this compound face's rates, though it would soon cover the face, so such growth may be false. The precursor's carbon has no sink in the model's main runs, so any that stays shuts the face, and limits the growth by assumption. A lack of deposition by the precursor alone, or a window's upper end, is therefore no sign that it's stable. In the other limit, if its carbon can also become graphite with no barrier, which may be too easy, the precursor alone first goes on depositing at 325 °C in rev-vdW-DF2. Only bare C atoms and chains become graphite, so any other fragments can jam the face, and delay that by over 100 K. Growth counts as self-limited at 200 to 275 °C in rev-vdW-DF2, but may not be saturated, since at up to 100 K less the deposit rises steeply with a longer dose.", "rev-vdW-DF2": 0.0, "r²SCAN+rVV10": 0.0, "optB88-vdW": 0.0, "RPBE": 0.0}, {"member": "Ni(Me-amd)2", "note": "Any metal from the precursor by itself grows at this compound face's rates, though it would soon cover the face, so such growth may be false. As the precursor lands, a ligand already lets go of much of its hold on the metal, so its binding includes that, and its first barriers aren't those of the whole molecule. Whether a search finds such a form is partly chance, and can make similar precursors' binding differ by over 2 eV. The precursor's carbon has no sink in the model's main runs, so any that stays shuts the face, and limits the growth by assumption. A lack of deposition by the precursor alone, or a window's upper end, is therefore no sign that it's stable. Only bare C atoms and chains become graphite, so any other fragments can jam the face, and delay that by over 100 K. Such swings need the model's uniform layer, and may not be real. In rev-vdW-DF2 at 350 to 400 °C a dose converts or removes nearly all of the main solid in the one layer within reach, so with a deeper reach it might go on. Near or below the simulated amounts of N*, DFT's layers rebuild the face or react, so their saturation is unsure, and a real face may go on reacting.", "rev-vdW-DF2": 0.0, "r²SCAN+rVV10": 0.0, "optB88-vdW": 0.0, "RPBE": 0.0}, {"member": "Ni(PF3)4", "rev-vdW-DF2": 0.0, "r²SCAN+rVV10": 0.0, "optB88-vdW": 0.0, "RPBE": 0.0}, {"member": "Ni(acac)2", "note": "Any metal from the precursor by itself grows at this compound face's rates, though it would soon cover the face, so such growth may be false. The precursor's carbon has no sink in the model's main runs, so any that stays shuts the face, and limits the growth by assumption. A lack of deposition by the precursor alone, or a window's upper end, is therefore no sign that it's stable. In the other limit, if its carbon can also become graphite with no barrier, which may be too easy, the precursor alone still stops up to 650 °C in rev-vdW-DF2. Other residues, or fragments that don't reach bare C, can still shut the face, so that is no sign of stability either. Near or below the simulated amounts of O*, DFT's layers rebuild the face or react, so their saturation is unsure, and a real face may go on reacting.", "rev-vdW-DF2": 0.0, "r²SCAN+rVV10": 0.0, "optB88-vdW": 0.0, "RPBE": 0.0}, {"member": "Ni(dmap)2", "note": "As the precursor lands, a ligand already lets go of much of its hold on the metal, so its binding includes that, and its first barriers aren't those of the whole molecule. Whether a search finds such a form is partly chance, and can make similar precursors' binding differ by over 2 eV. The precursor's carbon has no sink in the model's main runs, so any that stays shuts the face, and limits the growth by assumption. A lack of deposition by the precursor alone, or a window's upper end, is therefore no sign that it's stable. In the other limit, if its carbon can also become graphite with no barrier, which may be too easy, the precursor alone still stops up to 650 °C in rev-vdW-DF2. Other residues, or fragments that don't reach bare C, can still shut the face, so that is no sign of stability either. Near or below the simulated amounts of O*, DFT's layers rebuild the face or react, so their saturation is unsure, and a real face may go on reacting.", "rev-vdW-DF2": 0.0, "r²SCAN+rVV10": 0.0, "optB88-vdW": 0.0, "RPBE": 0.0}, {"member": "Ni(iPr-amd)2", "note": "Any metal from the precursor by itself grows at this compound face's rates, though it would soon cover the face, so such growth may be false. At 550 to 600 °C in optB88-vdW the deposit rises in step with the precursor's dose, though the precursor alone deposits almost nothing. That run has only the shared steps, and may crowd the precursor's own O, N or Si differently, so either result may be false. As the precursor lands, a ligand already lets go of much of its hold on the metal, so its binding includes that, and its first barriers aren't those of the whole molecule. Whether a search finds such a form is partly chance, and can make similar precursors' binding differ by over 2 eV. The precursor's carbon has no sink in the model's main runs, so any that stays shuts the face, and limits the growth by assumption. A lack of deposition by the precursor alone, or a window's upper end, is therefore no sign that it's stable. In the other limit, if its carbon can also become graphite with no barrier, which may be too easy, the precursor alone first goes on depositing at 375 °C in rev-vdW-DF2. Only bare C atoms and chains become graphite, so any other fragments can jam the face, and delay that by over 100 K. Growth counts as self-limited at 525 °C in optB88-vdW, though it's unlimited at a lower temperature. Only thresholds tell the two apart, so it may still rise in step with the dose.", "rev-vdW-DF2": 0.0, "r²SCAN+rVV10": 0.0, "optB88-vdW": 0.0, "RPBE": 0.0}, {"member": "Ni(iPr-dad)2", "note": "Any metal from the precursor by itself grows at this compound face's rates, though it would soon cover the face, so such growth may be false. The precursor's carbon has no sink in the model's main runs, so any that stays shuts the face, and limits the growth by assumption. A lack of deposition by the precursor alone, or a window's upper end, is therefore no sign that it's stable. In the other limit, if its carbon can also become graphite with no barrier, which may be too easy, the precursor alone first goes on depositing at 375 °C in rev-vdW-DF2. Only bare C atoms and chains become graphite, so any other fragments can jam the face, and delay that by over 100 K. Growth counts as self-limited at 625 to 650 °C in rev-vdW-DF2, though it's unlimited at a lower temperature. Only thresholds tell the two apart, so it may still rise in step with the dose.", "rev-vdW-DF2": 0.0, "r²SCAN+rVV10": 0.0, "optB88-vdW": 0.0, "RPBE": 0.0}, {"member": "Ni(tmeda)Cl2", "note": "With shared crowding, 0 K. At 275 and 500 to 650 °C in RPBE the deposit's ratio of Si to Ni is over an eighth off 1, so some or all of it is another silicide or the metal, though it counts as NiSi. Any metal from the precursor by itself grows at this compound face's rates, though it would soon cover the face, so such growth may be false. The precursor's carbon has no sink in the model's main runs, so any that stays shuts the face, and limits the growth by assumption. A lack of deposition by the precursor alone, or a window's upper end, is therefore no sign that it's stable. In the other limit, if its carbon can also become graphite with no barrier, which may be too easy, the precursor alone first goes on depositing at 650 °C in rev-vdW-DF2. Only bare C atoms and chains become graphite, so any other fragments can jam the face, and delay that by over 100 K. Each functional takes free Ni(tmeda)Cl2 at its own lowest spin, with 0 unpaired electrons in rev-vdW-DF2, but 2 in r²SCAN+rVV10 and 2 in RPBE. On the face they all began from rev-vdW-DF2's spin, so one that favours another may bind it too weakly, by up to several tenths of an eV."}, {"member": "NiCl2", "note": "With shared crowding, 0 K. For this halide the functionals may err downhill. rev-vdW-DF2's enthalpy of NiCl2(g) → Ni(s) + Cl2(g) at 25 °C is 0.29 eV, 63% under CCSD(T)'s 0.78 (which uses the metal's measured sublimation), and optB88-vdW's is near it. So their growth, above all by the precursor alone, may be false or begin too cold. Any metal from the precursor by itself grows at this compound face's rates, though it would soon cover the face, so such growth may be false. In rev-vdW-DF2 NiCl2's dose is over 10,000 times its vapour pressure at 50 to 275 °C, so it would probably just condense there. The model doesn't let it, so any growth there may be false. In rev-vdW-DF2 at 175 to 400 °C a dose converts or removes nearly all of the main solid in the one layer within reach, so with a deeper reach it might go on.", "optB88-vdW": 0.0, "RPBE": 50.0}, {"member": "NiCp(NO)", "note": "The precursor's carbon has no sink in the model's main runs, so any that stays shuts the face, and limits the growth by assumption. A lack of deposition by the precursor alone, or a window's upper end, is therefore no sign that it's stable. In the other limit, if its carbon can also become graphite with no barrier, which may be too easy, the precursor alone still stops up to 650 °C in rev-vdW-DF2. Other residues, or fragments that don't reach bare C, can still shut the face, so that is no sign of stability either. Near or below the simulated amounts of N* and O*, DFT's layers rebuild the face or react, so their saturation is unsure, and a real face may go on reacting.", "rev-vdW-DF2": 0.0, "r²SCAN+rVV10": 0.0, "optB88-vdW": 0.0, "RPBE": 0.0}, {"member": "NiCp2", "note": "The precursor's carbon has no sink in the model's main runs, so any that stays shuts the face, and limits the growth by assumption. A lack of deposition by the precursor alone, or a window's upper end, is therefore no sign that it's stable. In the other limit, if its carbon can also become graphite with no barrier, which may be too easy, the precursor alone first goes on depositing at 525 °C in rev-vdW-DF2. Only bare C atoms and chains become graphite, so any other fragments can jam the face, and delay that by over 100 K.", "rev-vdW-DF2": 0.0, "r²SCAN+rVV10": 0.0, "optB88-vdW": 0.0, "RPBE": 0.0}]}]}